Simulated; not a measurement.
{"formula": "Fr2RbPdF6", "space_group": "I4/mmm", "property": "effective masses", "method": {"name": "r²SCAN without spin–orbit coupling or phonons, as the bare bands' conductivity masses, averaged over each edge's carriers at 300 K", "program": "The DFT code and BoltzTraP2 26.3.1"}, "notes": ["A carrier's mass is the harmonic mean over directions.", "The distance to the next band is the least at one k-point, among the states within 0.1 eV of the edge.", "The masses are averaged over magnetic domains.", "Spin–orbit coupling on its heavy atoms can change the masses markedly.", "The moments are held in their order, which a real crystal may have lost at 300 K. Another order, even of nearly the same energy, can halve or double a heavy mass.", "Values are capped at 50 mₑ. A heavier mass is only rough, and the interpolation's noise can make it far too light.", "The remaining notes are on the crystal's structure and ground state.", "Nearly all the compounds of Fr from which the hull is built are copies of like elements' compounds, so a missing competing phase is likelier than usual.", "r²SCAN can choose the wrong magnetic order, or give one to a crystal that really has none."], "caution": "Some of these results are doubtful; see the notes after them.", "structure": {"cell": {"a": 6.55, "c": 9.706}, "sites": [["Fr", "4d", 0, 0.5, 0.25], ["Rb", "2a", 0, 0, 0], ["Pd", "2b", 0, 0, 0.5], ["F", "4e", 0, 0, 0.2746], ["F", "8h", 0.2877, 0.2877, 0]], "relaxed_in": "r²SCAN", "starting_structure": "a guess, made by putting other elements into another crystal's structure, with its cell estimated from like compounds, by learned potentials and a fit to DFT's volumes"}, "values": {"electron_mass_mₑ": "over 50", "electron_masses_by_direction_mₑ": {"in the ab plane": 43, "along c": "over 50"}, "electron_density_of_states_mass_mₑ": 18, "effective_density_of_conduction_states_at_300_K_per_cm3": 1.8e+21, "distance_to_the_next_conduction_band_of_its_spin_eV": 0.5, "hole_mass_mₑ": "over 50", "hole_masses_by_direction_mₑ": {"in the ab plane": "over 50", "along c": "over 50"}, "hole_density_of_states_mass_mₑ": 27, "effective_density_of_valence_states_at_300_K_per_cm3": 3.5e+21, "distance_to_the_next_valence_band_of_its_spin_eV": 1.15}, "ground_state": {"method": "r²SCAN", "program": "dft", "energy_above_hull_meV_per_atom": 0, "magnetic_order": "antiferromagnetic"}, "notes_on_the_results": {"notes": ["Electrons: 43.3 mₑ in the ab plane and over 3800 along c, with a harmonic mean of 65. Their density-of-states mass, with all bands and valleys, is 17.5 mₑ. At the edge's own wavevector, the next band of its spin lies 0.56 eV higher. Among the states within 0.1 eV of the edge, that vertical distance falls to about 0.50 eV.", "Holes: 420 mₑ in the ab plane and 150 along c, with a harmonic mean of 260. Their density-of-states mass, with all bands and valleys, is 26.7 mₑ. At the edge's own wavevector, the next band of its spin lies 1.16 eV lower. Among the states within 0.1 eV of the edge, that vertical distance falls to about 1.15 eV.", "The gap of these bands, 1.16 eV, is well under HSE06's, 2.93, so their edges may be other states than the real ones, or have other shapes.", "The magnetic cell is twice as large as the crystal's primitive cell. That folds the bands, so the next band can be the same one, brought from another wavevector.", "A check of the slopes at some points suggests that the interpolation makes the holes about 8% too heavy.", "The remaining notes are on the crystal's structure and ground state.", "Without a U, the gap in r²SCAN of a compound with moments on an open d shell can be several times too narrow."], "on_the_method": {"known_error": "We have no test on magnets or on bands as narrow as its electrons' and holes', whose masses depend strongly on the functional, and whose real carriers often hop as small polarons."}}, "run_times": {"this_property": ["r²SCAN single point with band energies, 5 runs (20 atoms, 108 k-points, spin-polarised): from 43 s (bands at 1 k-point) to 4.2 min (bands at 320 k-points) on 16 vCPUs (Intel Xeon), summing to 11 min.", "BoltzTraP2, band interpolation and Boltzmann transport (20 atoms, 4 bands, 51 irreducible k-points): 3 s on 4 vCPUs (AMD EPYC).", "Together these used 2.9 vCPU-hours."]}}